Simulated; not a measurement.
{"formula": "AuNb2Se4", "space_group": "P3m1", "property": "Bader charges", "method": {"name": "r²SCAN+rVV10, with Bader's analysis of the density", "program": "our DFT code", "known_error": "In our tests on over 100 crystals, our DFT code's and VASP's mean charges of an element differed by 0.01 e in the median, and by about 0.3 e at most, in perchlorates, where our DFT code's match a calculation with all the electrons."}, "notes": ["Sites are numbered by element in the order of the structure's list, and are given only where an element's atoms differ by 0.05 e or more.", "A Bader charge is not an oxidation state: in a salt it's usually smaller, and in an alloy it also counts how the atoms share the space.", "Our own script averages the atoms' charges, and gives any maximum of the density on a bond between two like atoms of a non-metal or metalloid to those atoms.", "Electrons between the atoms, as in an electride, count as an atom's unless the density has a maximum there.", "The values leave out spin–orbit coupling."], "caution": "The crystal's structure or ground state is in some doubt; see the notes after the results.", "structure": {"cell": {"a": 3.502, "c": 13.983}, "sites": [["Au", "1a", 0, 0, 0], ["Nb", "1a", 0, 0, 0.2546], ["Nb", "1b", "1/3", "2/3", 0.71], ["Se", "1a", 0, 0, 0.5939], ["Se", "1a", 0, 0, 0.8263], ["Se", "1b", "1/3", "2/3", 0.1363], ["Se", "1b", "1/3", "2/3", 0.3709]], "relaxed_in": "r²SCAN+rVV10", "starting_structure": "a guess, made by putting other elements into a structure that a learned potential had relaxed, and scaling its cell"}, "values": {"mean_charges_e": {"Au": 0.11, "Nb": 1.44, "Se": -0.75}, "charges_of_unlike_sites_e": {"Se1": -0.76, "Se2": -0.69, "Se3": -0.78, "Se4": -0.76}, "mean_basin_volumes_Å3": {"Au": 22.9, "Nb": 14.2, "Se": 24.3}}, "ground_state": {"method": "r²SCAN+rVV10", "program": "our DFT code", "energy_above_hull_meV_per_atom": 116, "magnetic_order": "none", "kind_of_order_is_decided_in_this_method": false}, "notes_on_the_results": {"notes": ["The remaining notes are on the crystal's structure and ground state.", "The magnetic order is undecided, since the lowest states are too close to rank with confidence."]}, "run_times": {"this_property": ["Our DFT code, r²SCAN+rVV10 single point with Bader charges (7 atoms, 784 k-points): 34 s on 4 vCPUs (AMD EPYC)."]}}